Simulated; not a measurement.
{"formula": "Fr2RaZn3F12", "space_group": "R-3m", "property": "magnetic ground state among collinear orders", "method": {"name": "r²SCAN", "program": "dft", "known_error": "On oxides and halides that come out as metals without a U in our tests, it told rightly whether a magnet has a net moment or is an antiferromagnet in 25 of 44, and gave moments to 32 of 38 that have no magnetic order."}, "notes": ["The moments are spins alone, and a site's is that within a sphere whose radius is about 0.4 of its atom's shortest bond.", "A label such as F1 counts that element's sites, in the structure's order.", "The values with spin–orbit coupling rest on a further run, with no atom moved and the spins started along c. All the others leave it out.", "Nearly all the compounds of Fr and Ra from which the hull is built are copies of like elements' compounds, so a missing competing phase is likelier than usual.", "Without a U, r²SCAN can turn an insulating oxide or halide with moments into a metal.", "r²SCAN can give a metal moments that are too large, or that the real one lacks, and can choose the wrong order."], "caution": "Some of these results are doubtful; see the notes after them.", "structure": {"cell": {"a": 7.635, "c": 18.153}, "sites": [["Fr", "6c", 0, 0, 0.3926], ["Ra", "3a", 0, 0, 0], ["Zn", "9d", 0.5, 0, 0.5], ["F", "18h", 0.1234, 0.8766, 0.1484], ["F", "18h", 0.1459, 0.8541, 0.7311]], "relaxed_in": "r²SCAN", "starting_structure": "a guess, made by putting other elements into another crystal's structure, with its cell estimated from like compounds, by learned potentials and a fit to DFT's volumes"}, "values": {"magnetic_order": "ferromagnetic", "kind_of_order_is_decided_in_this_method": false, "net_moment_μB_per_formula_unit": 2.0, "magnetisation_T": 0.076, "site_moments_μB": {"Zn": 0.22, "F1": 0.1, "F2": 0.13}, "spin_polarisation_at_fermi_level_percent": -100, "whole_band_gap_of_the_insulating_spin_eV": 6.44, "with_spin_orbit": {"sizes_of_spin_moments_μB": {"Zn": 0.21}, "net_spin_moment_μB_per_formula_unit": 1.97}, "without_it_on_the_same_k_points": {"sizes_of_spin_moments_μB": {"Zn": 0.22}, "net_spin_moment_μB_per_formula_unit": 2.0}, "list_of_orders": [{"order": "parallel spins", "energy_meV_per_magnetic_atom": 0}, {"order": "spins opposed in none of the Zn–Zn pairs at 3.82 Å and all at 6.44 Å", "energy_meV_per_magnetic_atom": 0.9}, {"order": "spins opposed in 1/3 of the Zn–Zn pairs at 3.82 Å and 1/3 at 6.44 Å", "energy_meV_per_magnetic_atom": 19.1}, {"order": "spins opposed in 1/3 of the Zn–Zn pairs at 3.82 Å and 1/6 at 6.44 Å", "energy_meV_per_magnetic_atom": 19.5}]}, "ground_state": {"method": "r²SCAN", "program": "dft", "energy_above_hull_meV_per_atom": 0}, "notes_on_the_results": {"notes": ["By their coarse meshes of k-points, the list's energies can be several meV off.", "The polarisation is averaged over about 0.1 eV, and is negative since it favours the minority spin.", "The magnetic order is undecided, since the lowest states are too close to rank with confidence. One of them has opposed spins and no net moment, and the values are for another. The pairs that F bridges at over 140° are Zn–F–Zn at 3.82 Å (144°).", "This is the lowest state found from nine collinear starts. The list's distances and energies, per Zn, are from rougher runs with fewer k-points, on the structure relaxed from parallel spins. With the full k-points, and relaxed only where that promised a gain, the best other state lies 0.7 meV per Zn higher. The list leaves out further states, from +38 up.", "The ground state's Fermi level lies about 0.3 eV below a gap of about 5.8 eV, with 2 holes between them for every 18 atoms. It is a half-metal, with its gap in the majority spin."]}}